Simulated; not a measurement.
{"reaction": "TiBr4 + CH3SH → Ti(CH3S)Br3 + HBr", "what": "Protolysis in the gas: the CH3S of CH3SH takes the place of Br on Ti, and that leaves with its H.", "about": "One reaction of two uncharged molecules in the gas. The first is a precursor for atomic layer or chemical vapour deposition, a fragment of one or the product of its earlier exchanges, and the other a co-reactant, etchant, by-product or radical that it may meet. Such reactions run where doses overlap, and are only analogues of those on a surface. The reaction was listed by rule, so the same pair may react faster in another way, and its molecules may never have been made. Each is taken as a monomer, though some, such as BH3 and many of Al's, dimerise. Formulas show which atoms are joined, and no multiple bonds.", "method": {"program": "PySCF 2.15.1, in Gaussian basis sets with density fitting. Elements beyond Kr have scalar-relativistic core potentials, and lighter ones no relativity.", "search": "The learned potential OrbMol-v2 searched each molecule's shapes, conformers and spins. It sought the path from random guesses with the bonds half made, and by drawing the free molecules together, and followed each saddle down on both sides. Isomers of one complex are taken to interconvert freely.", "structures": "The lowest few forms of each molecule and the lowest path's saddles were relaxed in ωB97X-D3(BJ), in def2-TZVP with def2-SVP on C and H. So were that path's intermediates, and the reactants' complex and the deepest one where the potential binds them by over 34 kJ/mol, in one whole spin. That functional also gave the harmonic vibrations (by finite differences), the dipoles, the Mayer bond orders and the Hirshfeld charges, whose free atoms are spherical, spin-restricted Hartree–Fock ones.", "energies": "Single points on those structures in def2-TZVPD, with no counterpoise correction. ωB97M-V is the main method, and each molecule has the spin that is lowest in it. Open shells are unrestricted, and so is a singlet saddle, pair's complex or molecule with a partly filled d shell, where ωB97X-D3(BJ) finds that lower. Those states were tested for stability only in that functional, from which the others start. The d⁰ molecules of Cr, Ru and Os were tested too, unless a doubt says otherwise, but are taken as open shells only where all four functionals prefer that by 8 kJ/mol or more, since exact exchange favours it. Other singlet molecules are restricted and untested. r²SCAN has no exact exchange, and usually puts barriers too low. Spin–orbit coupling is left out, but for the levels of free O, OH and halogen atoms, which are from separate first-order PBE0 runs in our DFT code.", "CCSD(T)": "On restricted Hartree–Fock orbitals with a frozen core, in def2-TZVPP, plus MP2's change on going to def2-QZVPP. It isn't extrapolated to a complete basis. Transition metals' outer s and p shells, and the d shells of Ga to Br and In to I, are correlated in these valence bases with no counterpoise correction, which overbinds their saddles and complexes (by up to 26 kJ/mol, or 39%, in a few tests in MP2).", "thermal_terms": "Ideal gases at 1 bar, of rigid rotors with unscaled harmonic vibrations, each in one conformer. The entropy of modes under about 100 cm⁻¹ is damped by Grimme's formula. All the methods share these terms.", "rates": "Transition-state theory from the free reactants over each saddle, with Eckart's tunnelling. That is in series with their meeting, as hard spheres 5 Å across, and with the products' parting, by detailed balance with such a meeting (or for a single product, with its falling apart at kT/h). They're forward rates, in the limit of high pressure, with any complex in a steady state. An error of 10 kJ/mol changes one eightfold at 300 °C. The shared entropies' error can be tenfold too, and isn't in the spread."}, "known_errors": ["Against measurements on small molecules, ωB97M-V missed three of our five marks. Its reaction enthalpies are off by 7 kJ/mol on average (8%) in 27 cases with no transition metal, which passed, and by 20 (24%) in 14 with one, which missed. Its 16 rates of abstraction are off threefold on average, which passed. Its 12 other rates are off twentyfold, and their changes between like cases by 106%, which missed. The worst are its only two of transition metals: Ti(NMe2)4 with NH3 is ten million times too slow, for no known reason, and Fe(CO)4 with H2, which changes spin, 20,000 times too fast. Its 20 activation energies are off by 7 kJ/mol (42%), which missed. In that order CCSD(T), which lacks that Ti case, is off by 6%, 16%, elevenfold, eightfold and 21%. Four more cases have no calculated rate. Nearly all the rates are of silanes and germanes, and none is of Mo, W, Ru, Rh or Ir, nor of an exchange between centres, a silylation, an addition to an oxo or a transfer of O.", "In 47 random cases with a rate, most of them small, a separate search from other random starts gave one over ten times higher in 1 (2%), by 300,000 times, and over ten times lower in 2.", "DFT refines only the potential's lowest saddle for a stage, unless that fails. "], "molecules": {"TiBr4": {"spin": "singlet", "reacting_bonds": ["Ti–Br 2.30 Å, order 1.24"], "dipole_D": 0.0, "symmetry_number": 12}, "CH3SH": {"spin": "singlet", "reacting_bonds": ["H–S 1.34 Å, order 0.98"], "dipole_D": 1.59, "symmetry_number": 1}, "Ti(CH3S)Br3": {"spin": "singlet", "reacting_bonds": ["Ti–S 2.20 Å, order 1.35"], "dipole_D": 2.3, "symmetry_number": 1}, "HBr": {"spin": "singlet", "reacting_bonds": ["H–Br 1.42 Å, order 0.99"], "dipole_D": 0.95, "symmetry_number": 1}}, "reaction_enthalpy_at_298_K_kJ_mol": {"ωB97M-V": 42.6, "PW6B95-D3(BJ)": 42.4, "PBE0-D3(BJ)": 41.8, "r²SCAN-D4": 44.3, "CCSD(T)": 42.0, "range": "2.5 kJ/mol, 6% of their mean size", "signs": "agree"}, "of_which_zero_point_kJ_mol": -5.3, "reaction_entropy_at_298_K_J_mol_K": 3.3, "ωB97M-V_reaction_free_energy_at_1_bar_kJ_mol": {"100 °C": 41.7, "200 °C": 41.7, "300 °C": 41.7, "400 °C": 41.6}, "paths": [{"whole_spin": "singlet", "tries": 192, "path": "The lowest found. A lower one may exist.", "stages": [{"saddle_between": "the reactants' complex and the products' complex, by descents in DFT", "imaginary_mode_cm-1": "282i", "enthalpy_over_the_free_reactants_at_298_K_kJ_mol": {"ωB97M-V": 78.7, "PW6B95-D3(BJ)": 67.9, "PBE0-D3(BJ)": 57.9, "r²SCAN-D4": 60.4, "CCSD(T)": 78.2, "range": "20.8 kJ/mol, 30% of their mean size", "signs": "agree"}, "of_which_zero_point_kJ_mol": -6.1, "entropy_at_298_K_J_mol_K": -149.8, "parting": ["Ti–Br 2.92 Å, order 0.42", "H–S 1.81 Å, order 0.27"], "forming": ["Ti–S 2.34 Å, order 0.98", "H–Br 1.56 Å, order 0.64"], "charge_on_the_first_reactants_atoms_e": -0.11, "structure_Å": "Ti 0.00 0.00 0.00; Br -2.04 -0.07 1.12; Br -1.25 2.19 -1.46; Br 0.89 -1.99 0.80; Br 1.58 1.52 0.70; C -1.29 -1.51 -2.36; H -1.28 -2.34 -1.64; H -2.16 -0.86 -2.16; H -1.36 -1.92 -3.37; S 0.26 -0.57 -2.26; H -0.52 1.06 -2.23"}], "lowest_complexes_found": [{"what": "the reactants' complex", "enthalpy_over_the_free_reactants_at_298_K_kJ_mol": {"ωB97M-V": -30.2, "PW6B95-D3(BJ)": -35.3, "PBE0-D3(BJ)": -37.9, "r²SCAN-D4": -29.8, "range": "8.1 kJ/mol, 24% of their mean size", "signs": "agree"}, "entropy_at_298_K_J_mol_K": -146.2, "parting": ["Ti–Br 2.35 Å, order 1.13", "H–S 1.34 Å, order 0.95"], "forming": ["Ti–S 2.63 Å, order 0.50", "H–Br 3.24 Å, order 0.00"], "charge_on_the_first_reactants_atoms_e": -0.23}]}], "rates": {"°C": [100, 200, 300, 400], "log10_rate_constant_cm3_per_molecule_and_s": {"ωB97M-V": [-25.3, -22.8, -21.2, -20.0], "PW6B95-D3(BJ)": [-23.8, -21.7, -20.2, -19.2], "PBE0-D3(BJ)": [-22.4, -20.5, -19.3, -18.4], "r²SCAN-D4": [-22.7, -20.8, -19.5, -18.6], "CCSD(T)": [-25.2, -22.8, -21.2, -20.0], "range": [2.9, 2.3, 1.9, 1.6]}, "ωB97M-V_log10_chance_per_collision": [-15.8, -13.4, -11.8, -10.7], "ωB97M-V_limited_at_300_°C_by": "a saddle", "ωB97M-V_tunnelling_factor_at_the_highest_saddle": [1.1, 1.0, 1.0, 1.0]}, "run_times": ["search over shapes, conformers and spins, with the learned potential OrbMol-v2, 4 runs (2 to 9 atoms): 14 to 23 s each on 4 vCPUs (AMD EPYC, Intel Xeon).", "ωB97X-D3(BJ) relaxations and vibrations, and single points in four functionals, in PySCF, 2 runs (5 to 9 atoms): 581 to 1,011 s each on 8 vCPUs (AMD EPYC, Intel Xeon).", "ωB97X-D3(BJ) relaxations and vibrations, and single points in four functionals, in PySCF, 2 runs (2 to 6 atoms): 10 to 39 s each on 4 vCPUs (AMD EPYC).", "search for a reaction's path, with the learned potential OrbMol-v2, 2 runs (11 atoms): 218 to 429 s each on 16 vCPUs (AMD EPYC).", "ωB97X-D3(BJ) saddle search and vibrations, and single points in four functionals, in PySCF (11 atoms): 3,639 s on 16 vCPUs (AMD EPYC).", "ωB97X-D3(BJ) relaxation of a complex, its vibrations, and single points in four functionals, in PySCF (11 atoms): 1,608 s on 16 vCPUs (AMD EPYC).", "CCSD(T) in a triple-zeta basis, and MP2 in that and a quadruple-zeta one, in PySCF (11 atoms): 7,110 s on 32 vCPUs (AMD EPYC).", "CCSD(T) in a triple-zeta basis, and MP2 in that and a quadruple-zeta one, in PySCF, 2 runs (5 to 9 atoms): 996 to 5,275 s each on 16 vCPUs (AMD EPYC).", "CCSD(T) in a triple-zeta basis, and MP2 in that and a quadruple-zeta one, in PySCF, 2 runs (2 to 6 atoms): 6 to 28 s each on 4 vCPUs (AMD EPYC)."]}